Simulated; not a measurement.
{"film": "amorphous Ga–Zn oxide (Ga:Zn = 5:1)", "defect": "one added O", "series": "Added O atoms in amorphous Ga–Zn oxide (Ga:Zn = 5:1), from site to site", "method": "Plane-wave PAW DFT in our DFT code, at the one k-point (¼, ¼, ¼) and at the film's own fixed lattice. r²SCAN found the structures, with the middle of a smooth cutoff at 330 eV in the searches and then at 540 eV. HSE06, DD-PBE0 and HISS are single points at those structures, at 510 eV. DD-PBE0 has 1/ε∞ = 0.309 of exact exchange, by the film's calculated ε∞, and HISS is a double range-separated hybrid. An even number of electrons was relaxed without spin, and then tested for a lower magnetic state in r²SCAN, but in the hybrids only at a peroxide's saddles with a narrow gap. \"HSE06, relaxed\" is no single point, but has each structure converged again in HSE06. At each charge DFT relaxed starting structures about the site. Where a first round of those gave a form of the wanted sort, with an even number of electrons, a learned potential proposed more. The lowest form of that sort was taken, which needn't be the lowest in the cell. Where hops were searched, it then settled, step by step, into any lower minimum that it reaches with its charge kept, either over less than 0.2 eV or, if that minimum is no hop away, by a way no higher than its lowest hop. The film wasn't annealed about it. At −2 the added O is an oxide ion like the rest, and is taken to be the one that is left over when all O are matched to the perfect film's sites by the least movement. At 0 two O are bonded, as a peroxide. The first starts lay within about 3.5 Å of the chosen O, and were followed wherever they relaxed to. The charge −1, which has one hole within 4.2 Å of the added O, was searched from their forms. A single hole counts as trapped if two atoms have at least 0.45 of its spin in r²SCAN, by Hirshfeld's moments. r²SCAN tends to spread a hole, and to distort the film too little about it. It may find none where a hybrid would, and the hybrids' single points may bind one too weakly. That, or a missed form, would make the correlation energy U too low. So a hole was also relaxed in HSE06 directly, with the metals pushed back from one O near the defect, and the spin set there. It began from r²SCAN's lowest minimum, or from the form with no hole, and r²SCAN's starts may include its result. In \"HSE06, relaxed\", levels and comparisons between sites take the lower of the two forms, unless that hole went over 4.2 Å away. Where it's over 0.1 eV the lower, those comparisons leave out the other methods' values that involve this charge, as a film's means always do. They leave out those values in every method where HSE06's hole didn't stay at the defect, and r²SCAN's lies over 0.2 eV above one that spread or went elsewhere. A hop moves the defect by over 1.5 Å, or changes which anions are bonded to each other. It keeps its charge all the way, and in r²SCAN has a barrier back of at least 0.15 eV. Ways on which the charge leaves for a band weren't aimed at, and don't count. An oxide ion often moves by pushing on the next, so any O within 3 Å of it may make that move. But where the spare's own place moves no more than 1.5 Å, it's called a rearrangement, and isn't ranked among the ion's hops. A peroxide's paths were searched without spin, so a lower one on which its two holes part would be missed. A hop's barrier is r²SCAN's highest saddle over the start, with no zero-point energy or correction for images. Where it has several, those within 0.1 eV of that one were tested too, and some lower ones, as where its prefactor is large. So was every saddle at which a peroxide's bond is over 1.6 Å long, or shared with a third O, as the hybrids raise those. Its rate adds the waiting time over any of them that lengthens the wait by a quarter or more in some method. An untested one may still be the slowest. A rate is along that one way, and counts no time in any minimum but the start. A hop's end may fall further. A single hop may be undone, so these aren't the activation energies of diffusion. Climbing-image nudged elastic bands (NEBs) ran towards the likeliest neighbouring minima. A saddle was sought at each hump, and any that converged was relaxed down both sides, until saddles, or NEBs with no hump, joined the two ends, or a few rounds had run. The lowest hops found are given, with each sort of end in turn. Rates are from harmonic transition-state theory with quantum modes and no thermal expansion, times Skodje and Truhlar's tunnelling factor for a parabolic barrier. A prefactor is one saddle's rate divided by exp(−barrier/kT), so it includes the zero-point energy, which the barrier leaves out. Every method's rate has r²SCAN's prefactor, in which any other mode within 15 cm⁻¹ of zero counts as 15. The modes are the whole cell's, at the lower cutoff. Structures and charges are r²SCAN's. A way that was still unjoined after a few rounds of NEBs was dropped, unless those put it under every joined hop, in which case more were run. In, Ga and Zn count as bonded to O, F or N within 2.65, 2.35 and 2.5 Å, and to Cl within 0.35 more. Two anions are bonded within 2.1 Å, or 2.3 with Cl. A metal's count of O leaves out an added O₂. Its bond to O is broken or made if it passes that length by 0.15 Å on both sides.", "film's_making": "The film is modelled by 8 cubic, periodic and stoichiometric cells of 174 atoms, with no surface and no hydrogen of their own. A learned potential cooled each from a melt, at 10 K/ps from 1,900 to 700 K, at no pressure. r²SCAN relaxed the cells to zero pressure, though a cube keeps a shear stress of about 1 GPa, and aged them: it put a vacancy (neutral, and +2) or a proton at each O, or a hydride beside each metal atom, relaxed, undid that and relaxed again, and kept any form that was over 0.04 eV lower with no O–O or metal–metal bond. A wider search can still find lower ones. A sputtered or ALD film isn't made so, and its structure may differ.", "known_errors": "At 14 sites of seven such defects in two compositions, r²SCAN's search was repeated with about twice the starts and paths. Two, of F and Cl in an O's place, found lower starts and hadn't ended. Of the others' 14 lowest barriers, eight stayed within 0.05 eV, and six fell, by 3 to 23%, so a lower hop is often missed. Converged again in cells four times as large, in r²SCAN at the lower cutoff, 13 barriers moved by 0.06 eV (root mean square; 4% of their mean), and one of them by about 20%. Another, which moves 26 atoms, didn't converge there. At the same structures, 94 r²SCAN barriers, none of them O₂'s, differed in VASP by 0.05 eV (root mean square; 4% of their mean), and the oxide ion's by 9%. Against the RPA at the same structures, 131 barriers of F, Cl, N₂ and the oxide ion differed by 8% in r²SCAN, 4% in HSE06, 5% in DD-PBE0 and 14% in HISS (root mean squares, over their mean of 1.3 eV). But 31 of a peroxide were on average 5% under the RPA's in r²SCAN, and 28% over it in HSE06, 33% in DD-PBE0 and 55% in HISS. These defects' prefactors weren't tested, and nor was the harmonic approximation.", "lab_check": "We know of no measured barrier or rate that is surely this defect's, so these values are unchecked.", "cell": {"atoms": "Ga60 Zn12 O102", "side_Å": 12.78, "film's_density_g/cm³": 5.2}, "site": "cell 4, site 130, an O that was chosen at random, apart from its cell's others", "charges": [{"charge": "−2", "start": {"it_is": "an oxide ion", "its_anions": [{"atom": "O", "its_metals_(and_how_many_O_each_has)": "Ga at 1.89 Å (4 O), Ga at 1.92 Å (4 O), Ga at 2.06 Å (6 O)", "Bader_charge_e": -1.34}]}, "other_charges'_lowest_forms,_with_electrons_at_the_conduction_edge": {"0": {"away_Å": 4.3, "over_this_start,_with_that_move_but_no_barrier_eV": {"r²SCAN": 2.88, "HSE06": 3.27, "DD-PBE0": 4.33, "HISS": 4.07, "HSE06, relaxed": 3.29}}, "−1": {"away_Å": 0.0, "over_this_start,_with_that_move_but_no_barrier_eV": {"r²SCAN": 1.78, "HSE06": 2.25, "DD-PBE0": 2.82, "HISS": 2.73, "HSE06, relaxed": 2.23}}}, "search": "89 relaxations at neighbouring places, 95 NEBs and 87 saddles, some of which may be the same", "hops": [{"hop": "the spare oxide ion moves on", "the_spare's_place_moves,_whichever_O_takes_it,_by_Å": 4.05, "saddles_on_the_way": 3, "film's_change": {"furthest_move": "O by 1.82 Å", "move_over_0.5_Å": "10 O and 6 Ga", "bonds_broken": "7 Ga–O and 1 Zn–O", "bonds_made": "6 Ga–O and 1 Zn–O"}, "saddle": {"its_unstable_mode_moves_most": "O", "moving_O's_metals": "Ga at 1.82 Å (4 O), Ga at 1.87 Å (5 O)", "atoms_within_3.5_Å_of_the_moving_O_xyz": "O 0.00 0.00 0.00; Ga 1.13 0.82 1.17; Ga -1.63 0.11 -0.91; Ga 0.13 -1.77 1.66; Ga 1.52 0.89 -1.84; O 2.01 1.71 -0.17; O -2.11 -1.63 -0.18; O 1.70 -0.73 2.01; O -0.97 -0.59 -2.55; O -1.83 2.12 -0.72; O -1.29 -0.80 2.47; O 1.84 -0.91 -2.18; O 0.29 -3.02 0.33; O 0.50 1.77 2.64; Ga -1.24 -3.10 -0.73", "imaginary_wavenumber_cm⁻¹": 142}, "end": {"it_is": "an oxide ion", "its_anions": [{"atom": "O", "its_metals_(and_how_many_O_each_has)": "Ga at 1.84 Å (5 O), Ga at 1.91 Å (5 O), Ga at 1.95 Å (5 O)", "Bader_charge_e": -1.34}]}, "end_over_the_start_eV": {"r²SCAN": 0.52, "HSE06": 0.43, "DD-PBE0": 0.36, "HISS": 0.28, "HSE06, relaxed": 0.44}, "barrier_eV": {"r²SCAN": 0.75, "HSE06": 0.68, "HSE06, relaxed": 0.68}, "barrier's_range_across_methods": {"eV": 0.19, "percent_of_their_mean": 29}, "zero-point_change_eV": 0.04, "other_saddles_that_slow_it": [{"over_r²SCAN's_highest_eV": {"r²SCAN": -0.02, "HSE06": 0.04, "DD-PBE0": 0.1, "HISS": 0.17}, "imaginary_wavenumber_cm⁻¹": 130, "zero-point_change_eV": 0.0, "prefactor_THz": {"100 °C": 58.0, "250 °C": 65.0, "400 °C": 68.0}}], "rates": {"100 °C": {"prefactor_THz": 1.4, "log10_of_the_rate_per_second": {"r²SCAN": 2.1, "HSE06": 2.9, "DD-PBE0": 3.6, "HISS": 3.9, "HSE06, relaxed": 2.9}, "range_in_decades": 1.8}, "250 °C": {"prefactor_THz": 1.9, "log10_of_the_rate_per_second": {"r²SCAN": 5.1, "HSE06": 5.7, "DD-PBE0": 6.2, "HISS": 6.6, "HSE06, relaxed": 5.7}, "range_in_decades": 1.5}, "400 °C": {"prefactor_THz": 2.1, "log10_of_the_rate_per_second": {"r²SCAN": 6.7, "HSE06": 7.2, "DD-PBE0": 7.6, "HISS": 8.0, "HSE06, relaxed": 7.2}, "range_in_decades": 1.2}}, "notes": ["Its rates count the other saddle given too, while the barrier and the prefactor beside them are those of r²SCAN's highest alone. A height over it is from single points at both saddles, as the search left them, with spin tested only at a narrow gap. Relaxed HSE06 takes HSE06's.", "Much of the cell rearranges on the way, so its barrier and prefactor may depend strongly on the cell's size."]}, {"hop": "the spare oxide ion moves on", "the_spare's_place_moves,_whichever_O_takes_it,_by_Å": 6.39, "saddles_on_the_way": 1, "film's_change": {"furthest_move": "O by 2.10 Å", "move_over_0.5_Å": "10 O, 4 Ga and 1 Zn", "bonds_broken": "6 Ga–O and 1 Zn–O", "bonds_made": "8 Ga–O and 1 Zn–O"}, "saddle": {"its_unstable_mode_moves_most": "O", "moving_O's_metals": "Ga at 1.80 Å (5 O), Zn at 1.88 Å (4 O)", "atoms_within_3.5_Å_of_the_moving_O_xyz": "O 0.00 0.00 0.00; Ga -1.73 -0.34 0.40; Zn 0.57 1.63 -0.73; Ga 0.65 -0.15 2.36; O 2.06 0.59 1.44; O -1.21 -0.10 2.31; O -1.56 -2.19 0.11; Ga 1.98 -0.96 -1.62; Ga -1.12 -1.75 -1.85; O 1.69 0.76 -2.09; O 0.70 -2.32 -1.58; O -2.48 -0.45 -1.54; O -1.07 2.68 -0.95; O 0.90 -2.03 2.19; Ga -0.33 -2.98 1.18; O -3.07 0.95 0.67", "imaginary_wavenumber_cm⁻¹": 118}, "end": {"it_is": "an oxide ion", "its_anions": [{"atom": "O", "its_metals_(and_how_many_O_each_has)": "Ga at 1.84 Å (5 O), Zn at 1.91 Å (4 O), Ga at 2.05 Å (6 O)", "Bader_charge_e": -1.32}]}, "end_over_the_start_eV": {"r²SCAN": 0.82, "HSE06": 0.75, "DD-PBE0": 0.7, "HISS": 0.68, "HSE06, relaxed": 0.75}, "barrier_eV": {"r²SCAN": 1.1, "HSE06": 1.04, "DD-PBE0": 0.99, "HISS": 0.94, "HSE06, relaxed": 1.04}, "barrier's_range_across_methods": {"eV": 0.16, "percent_of_their_mean": 16}, "zero-point_change_eV": 0.05, "rates": {"100 °C": {"prefactor_THz": 0.42, "log10_of_the_rate_per_second": {"r²SCAN": -3.3, "HSE06": -2.4, "DD-PBE0": -1.7, "HISS": -1.1, "HSE06, relaxed": -2.4}, "range_in_decades": 2.2}, "250 °C": {"prefactor_THz": 0.6, "log10_of_the_rate_per_second": {"r²SCAN": 1.1, "HSE06": 1.8, "DD-PBE0": 2.3, "HISS": 2.7, "HSE06, relaxed": 1.7}, "range_in_decades": 1.6}, "400 °C": {"prefactor_THz": 0.7, "log10_of_the_rate_per_second": {"r²SCAN": 3.6, "HSE06": 4.1, "DD-PBE0": 4.4, "HISS": 4.8, "HSE06, relaxed": 4.1}, "range_in_decades": 1.2}}, "notes": ["Much of the cell rearranges on the way, so its barrier and prefactor may depend strongly on the cell's size."]}], "barriers_of_the_other_hops_that_were_found,_in_r²SCAN_at_the_lower_cutoff_eV": [1.15, 1.23, 1.36, 1.48, 1.61, 1.8], "notes": ["While its hops were searched, it settled 0.67 eV under the first search's lowest form, in r²SCAN, and they start from there."]}, {"charge": "0", "start": {"it_is": "a peroxide ion", "bonds": ["O–O at 1.473 Å"], "its_anions": [{"atom": "O", "its_metals_(and_how_many_O_each_has)": "Ga at 1.89 Å (5 O)", "Bader_charge_e": -0.67}, {"atom": "O", "Bader_charge_e": -0.76}]}, "other_charges'_lowest_forms,_with_electrons_at_the_conduction_edge": {"−1": {"away_Å": 4.3, "over_this_start,_with_that_move_but_no_barrier_eV": {"r²SCAN": -1.09, "HSE06": -1.02, "DD-PBE0": -1.51, "HISS": -1.34, "HSE06, relaxed": -1.06}}, "−2": {"away_Å": 4.3, "over_this_start,_with_that_move_but_no_barrier_eV": {"r²SCAN": -2.88, "HSE06": -3.27, "DD-PBE0": -4.33, "HISS": -4.07, "HSE06, relaxed": -3.29}}}, "search": "36 relaxations at neighbouring places, 19 NEBs and 22 saddles, some of which may be the same", "hops": [{"hop": "the O–O bond passes to another pair of O", "saddles_on_the_way": 2, "film's_change": {"furthest_move": "O by 2.43 Å", "move_over_0.5_Å": "3 O", "bonds_broken": "4 Ga–O", "bonds_made": "3 Ga–O and 1 Zn–O"}, "saddle": {"its_unstable_mode_moves_most": "O", "bonds": ["O–O at 1.937 Å", "O–O at 1.906 Å"], "its_anions": [{"atom": "O", "its_metals_(and_how_many_O_each_has)": "Ga at 1.92 Å (5 O), Ga at 2.01 Å (5 O), Ga at 2.04 Å (5 O)", "Bader_charge_e": -1.09}, {"atom": "O", "its_metals_(and_how_many_O_each_has)": "Ga at 1.99 Å (5 O), Zn at 2.00 Å (4 O), Ga at 2.15 Å (6 O), Zn at 2.27 Å (5 O)", "Bader_charge_e": -1.05}, {"atom": "O", "its_metals_(and_how_many_O_each_has)": "Ga at 1.95 Å (6 O), Zn at 1.99 Å (5 O)", "Bader_charge_e": -0.66}], "moving_O's_metals": "Ga at 1.95 Å (6 O), Zn at 1.99 Å (5 O)", "imaginary_wavenumber_cm⁻¹": 298}, "end": {"it_is": "a peroxide ion", "bonds": ["O–O at 1.489 Å"], "its_anions": [{"atom": "O", "its_metals_(and_how_many_O_each_has)": "Ga at 1.99 Å (5 O), Zn at 2.00 Å (4 O), Zn at 2.43 Å (5 O)", "Bader_charge_e": -0.75}, {"atom": "O", "its_metals_(and_how_many_O_each_has)": "Ga at 1.94 Å (5 O), Zn at 2.00 Å (5 O)", "Bader_charge_e": -0.69}]}, "end_over_the_start_eV": {"r²SCAN": 0.39, "HSE06": 0.37, "DD-PBE0": 0.32, "HISS": 0.25, "HSE06, relaxed": 0.36}, "barrier_eV": {"r²SCAN": 1.25, "HSE06": 1.64, "HSE06, relaxed": 1.63}, "barrier's_range_across_methods": {"eV": 0.71, "percent_of_their_mean": 43}, "zero-point_change_eV": -0.04, "rates": {"100 °C": {"prefactor_THz": 28.0, "log10_of_the_rate_per_second": {"r²SCAN": -3.4, "HSE06": -8.7, "DD-PBE0": -10.4, "HISS": -13.0, "HSE06, relaxed": -8.6}, "range_in_decades": 9.6}, "250 °C": {"prefactor_THz": 23.0, "log10_of_the_rate_per_second": {"r²SCAN": 1.4, "HSE06": -2.4, "DD-PBE0": -3.6, "HISS": -5.5, "HSE06, relaxed": -2.4}, "range_in_decades": 6.8}, "400 °C": {"prefactor_THz": 22.0, "log10_of_the_rate_per_second": {"r²SCAN": 4.0, "HSE06": 1.1, "DD-PBE0": 0.1, "HISS": -1.3, "HSE06, relaxed": 1.1}, "range_in_decades": 5.3}}}], "barriers_of_the_other_hops_that_were_found,_in_r²SCAN_at_the_lower_cutoff_eV": [1.53, 1.66, 1.78, 1.91, 2.1, 2.25], "notes": ["In r²SCAN, HSE06, DD-PBE0, HISS and relaxed HSE06, another charge's lowest form lies under the top of every hop that was found, so it may sooner change its charge in a film that has free electrons. Doing so in place may take more."]}], "note_on_the_runs": "A run of rough relaxations has up to four, with the time of all and the steps of the longest.", "run_times": ["rough r²SCAN relaxations of a search, in our DFT code, 34 runs (175 atoms): 255 to 2,583 s each on 4 vCPUs (AMD EPYC, AMD EPYC 9755, Intel Xeon).", "rough r²SCAN bands, with their saddles and descents, in our DFT code, 114 runs (175 atoms): 163 to 7,000 s each on 4 vCPUs (AMD EPYC, AMD EPYC 9755, Intel Xeon).", "r²SCAN saddle search and single point, in our DFT code, 3 runs (175 atoms): 205 to 384 s each on 8 vCPUs (AMD EPYC, Intel Xeon).", "single points in HSE06, DD-PBE0, HISS, with the search for lower states, in our DFT code, 6 runs (175 atoms): 37 to 61 s each on one H100.", "HSE06 saddle search and single point, in our DFT code, 3 runs (175 atoms): 28 to 31 s each on one H100.", "r²SCAN relaxation and single point, in our DFT code, 3 runs (175 atoms): 204 to 241 s each on 8 vCPUs (AMD EPYC 9755, Intel Xeon).", "HSE06 relaxation and single point, in our DFT code, 3 runs (175 atoms): 21 to 28 s each on one H100.", "the whole cell's rough r²SCAN force constants, by finite differences, in our DFT code, 6 runs (175 atoms): 170 to 221 s each on one H100.", "single points in r²SCAN, HSE06, DD-PBE0, HISS, with the search for lower states, in our DFT code, 2 runs (175 atoms): 41 to 50 s each on one H100."]}